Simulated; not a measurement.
{"series": "Thermal ALD on Al₃Ti(110) from Ti(CH3)2Cp2", "what_changes": "the co-reactant", "about": "These values are gathered from the members' own records, and the series may have further members that aren't given here. A pair of members is compared in the methods that have both. The methods disagree on it if two put it in opposite orders, each by more than any stated margin, and it's otherwise too close to tell if one is within that margin. Signs are counted likewise. A percentage is null where the mean size is within the margin. Agreement between methods doesn't show that they're right.", "quantities": [{"quantity": "the width of the film's window of self-limited growth up to 400 °C, in K (25 for each temperature in it)", "methods_and_checks": ["Our own mean-field simulations of thermal ALD on one face of the film, every 25 °C from 50 to 650 °C, with rate constants from plane-wave DFT: rev-vdW-DF2's structures and vibrations, and each functional's single points. Doses are 10 Pa of the precursor for 2 s and 100 Pa of each co-reactant for 10 s. optB88-vdW is close kin to rev-vdW-DF2, and RPBE has no dispersion, which can give a molecule a false barrier to landing. The model has only the film's own surface and buries free carbon only where a quantity says so, so it can miss the decomposition that ends a real window. It assumes that by-products never return, so that an uphill cycle can run, that a dose of Si or B limits itself, and that just one layer of a compound film can react in a cycle, and mixes freely. It also assumes that H and a co-reactant's own species don't crowd the precursor's, though in DFT's layers they do. Many windows rest on that, so a note gives rev-vdW-DF2's value with shared crowding where it differs. Each cycle has its own list of steps, whose choice can change a carbon-bearing precursor's growth hundreds of times, and decide whether there is any. A full layer can jam, since a step's products need their whole size in it, which can give a false lack of growth. Growth can be very sensitive to those sizes: making one residue 7% smaller cut one cycle's a hundredfold, and giving fragments that differ only in H their own sizes, in place of one, moved some onsets by over 200 K, in several functionals alike. Growth counts as the film's where it's near its composition, the precursor doesn't go on depositing with its residues, and no one foreign solid stays favoured, with over one atom a nm² of its foreign elements on the face, through all the doses (in unlimited growth, the precursor's) of the last cycle, or of most of the last ones where they swing. One usually is after some dose, so a real film may be impure. Growth doesn't count as self-limited where a longer dose of the precursor, or of a co-reactant with Al or Zn, was found to raise the deposit steeply, to several layers. All four functionals put every checked deposition from a halide, a carbonyl or RuO4 too far uphill, by about half of its enthalpy's mean size, so a lack of growth, or etching, may be false even where they agree. This model missed our pass mark against published processes (70% of each outcome right, and temperatures within 50 K, better than guessing their median and 75% in order). So did an earlier version, whose cases guided its changes. It ran at its own doses, on flat faces, and is fitted to no case, but wasn't built blind to any. Growth counted, self-limited or not, at any temperature that the paper tried, unless one foreign solid stayed favoured. The figures are rev-vdW-DF2's. Its new cases are too few for a pass. Of 6 processes that grew the metal, it grew it in 3, but all of those are just old cases with one more dose. In 6 that grew an oxide or a nitride, it grew no metal, but nothing else either. For 7 precursors, its temperatures of decomposition were a mean 219 K from the published ones (42% of the absolute temperature; +162 K with its sign), or 120 K (23%; +40 K) if their carbon can become graphite, against 85 K for guessing their median. Many of the published ones are only upper bounds, and one is disputed. On the old cases, which are no test of the changes, it grew the metal in 19 of the 24 that did (RPBE in 4, and rev-vdW-DF2 in 2 if every adsorbate crowds every other), and wrongly in 3 of the 11 that didn't. It was off by 78 K (16%; +58 K) in 18 lowest reported temperatures of growth, against 47 K for guessing, and by 267 K (50%; +255 K) in 8 of decomposition, or 126 K (24%; +37 K) with graphite, against 86 K. Temperatures outside 50 to 650 °C count as those ends, and without graphite 9 of the 15 precursors didn't decompose below 650 °C. Most of the processes that grew the metal burn the ligands of Ru, Rh or Ir, and none confirms the model's growth from a chloride, or of a silicide or an aluminide. The model also missed our pass mark on published processes for Co, Cu, Ni, Pt, W and four nitrides, with no silicide or aluminide among them. They were listed beforehand, but the model was then changed after runs on closely related cycles, and a few weren't calculated. In rev-vdW-DF2 it grew the metal in 13 of 15 that did (7 if every adsorbate crowds every other, and 4 in RPBE), though two of those were only a Cu precursor's own decomposition. The count stayed at 13 until more of nitrogen's steps were added, which made it 14, but that came after these results had been seen, so the gain is no test. It grew the metal in just 2 of 12 more that had been set aside as poorer tests. It grew a conducting nitride in 2 of 10 that did, and only from 450 °C. Of 28 that gave an oxide, another nitride or nothing, it wrongly grew the conductor in 11 (4 with that crowding), and nothing in 14. With O₂ or O₃ as the only co-reactant, all 12 processes of Co, Cu, Ni and W really gave oxides, but it gave the metal in 7. It was off by a mean 122 K (23% of the absolute temperature; +89 K with its sign) in 11 lowest reported temperatures of growth, most of all on the nitrides, against 79 K for guessing their median. In 11 temperatures of decomposition, many only bounds and none on Cu or Ni, it was off by 264 K (51%; +264 K), or 135 K (26%; +84 K) with graphite, against 66 K. Those figures count as 650 °C the 2 that didn't grow below that, and the 7 that didn't decompose (1 with graphite)."], "members": [{"member": "Al(C2H5)3", "note": "The precursor's carbon has no sink in the model's main runs, so any that stays shuts the face, and limits the growth by assumption. A lack of deposition by the precursor alone, or a window's upper end, is therefore no sign that it's stable. In the other limit, if its carbon can also become graphite with no barrier, which may be too easy, the precursor alone first goes on depositing at 400 °C in rev-vdW-DF2. Only bare C atoms and chains become graphite, so any other fragments can jam the face, and delay that by over 100 K. Near or below the simulated amounts of C*, DFT's layers rebuild the face or react, so their saturation is unsure, and a real face may go on reacting.", "rev-vdW-DF2": 0.0, "r²SCAN+rVV10": 0.0, "optB88-vdW": 0.0, "RPBE": 0.0}, {"member": "Al(CH3)2Cl and then H2", "note": "The precursor's carbon has no sink in the model's main runs, so any that stays shuts the face, and limits the growth by assumption. A lack of deposition by the precursor alone, or a window's upper end, is therefore no sign that it's stable. In the other limit, if its carbon can also become graphite with no barrier, which may be too easy, the precursor alone first goes on depositing at 400 °C in rev-vdW-DF2. Only bare C atoms and chains become graphite, so any other fragments can jam the face, and delay that by over 100 K. Near or below the simulated amounts of C*, DFT's layers rebuild the face or react, so their saturation is unsure, and a real face may go on reacting.", "rev-vdW-DF2": 0.0, "r²SCAN+rVV10": 0.0, "optB88-vdW": 0.0, "RPBE": 0.0}, {"member": "Al(CH3)3", "note": "The precursor's carbon has no sink in the model's main runs, so any that stays shuts the face, and limits the growth by assumption. A lack of deposition by the precursor alone, or a window's upper end, is therefore no sign that it's stable. In the other limit, if its carbon can also become graphite with no barrier, which may be too easy, the precursor alone first goes on depositing at 400 °C in rev-vdW-DF2. Only bare C atoms and chains become graphite, so any other fragments can jam the face, and delay that by over 100 K. In rev-vdW-DF2 at 150 to 175 °C a dose converts or removes nearly all of the main solid in the one layer within reach, so with a deeper reach it might go on. Near or below the simulated amounts of C*, DFT's layers rebuild the face or react, so their saturation is unsure, and a real face may go on reacting.", "rev-vdW-DF2": 0.0, "r²SCAN+rVV10": 0.0, "optB88-vdW": 0.0, "RPBE": 0.0}, {"member": "Al(CH3)3 and then H2", "note": "The precursor's carbon has no sink in the model's main runs, so any that stays shuts the face, and limits the growth by assumption. A lack of deposition by the precursor alone, or a window's upper end, is therefore no sign that it's stable. In the other limit, if its carbon can also become graphite with no barrier, which may be too easy, the precursor alone first goes on depositing at 400 °C in rev-vdW-DF2. Only bare C atoms and chains become graphite, so any other fragments can jam the face, and delay that by over 100 K. Near or below the simulated amounts of C*, DFT's layers rebuild the face or react, so their saturation is unsure, and a real face may go on reacting.", "rev-vdW-DF2": 0.0, "r²SCAN+rVV10": 0.0, "optB88-vdW": 0.0, "RPBE": 0.0}, {"member": "Al(CH3CH(CH2)CH3)3", "note": "The precursor's carbon has no sink in the model's main runs, so any that stays shuts the face, and limits the growth by assumption. A lack of deposition by the precursor alone, or a window's upper end, is therefore no sign that it's stable. In the other limit, if its carbon can also become graphite with no barrier, which may be too easy, the precursor alone first goes on depositing at 400 °C in rev-vdW-DF2. Only bare C atoms and chains become graphite, so any other fragments can jam the face, and delay that by over 100 K.", "rev-vdW-DF2": 0.0, "r²SCAN+rVV10": 0.0, "optB88-vdW": 0.0, "RPBE": 0.0}, {"member": "Al(N(CH3)2)3 and then H2", "note": "The precursor's carbon has no sink in the model's main runs, so any that stays shuts the face, and limits the growth by assumption. A lack of deposition by the precursor alone, or a window's upper end, is therefore no sign that it's stable. In the other limit, if its carbon can also become graphite with no barrier, which may be too easy, the precursor alone first goes on depositing at 400 °C in rev-vdW-DF2. Only bare C atoms and chains become graphite, so any other fragments can jam the face, and delay that by over 100 K. Near or below the simulated amounts of N*, DFT's layers rebuild the face or react, so their saturation is unsure, and a real face may go on reacting.", "rev-vdW-DF2": 0.0, "r²SCAN+rVV10": 0.0, "optB88-vdW": 0.0, "RPBE": 0.0}, {"member": "AlCl3 and then H2", "note": "The precursor's carbon has no sink in the model's main runs, so any that stays shuts the face, and limits the growth by assumption. A lack of deposition by the precursor alone, or a window's upper end, is therefore no sign that it's stable. In the other limit, if its carbon can also become graphite with no barrier, which may be too easy, the precursor alone first goes on depositing at 400 °C in rev-vdW-DF2. Only bare C atoms and chains become graphite, so any other fragments can jam the face, and delay that by over 100 K. In rev-vdW-DF2 at 325 to 400 °C a dose converts or removes nearly all of the main solid in the one layer within reach, so with a deeper reach it might go on. Near or below the simulated amounts of Cl*, DFT's layers rebuild the face or react, so their saturation is unsure, and a real face may go on reacting.", "rev-vdW-DF2": 0.0, "r²SCAN+rVV10": 0.0, "optB88-vdW": 0.0, "RPBE": 0.0}, {"member": "AlH(CH3)2", "note": "The precursor's carbon has no sink in the model's main runs, so any that stays shuts the face, and limits the growth by assumption. A lack of deposition by the precursor alone, or a window's upper end, is therefore no sign that it's stable. In the other limit, if its carbon can also become graphite with no barrier, which may be too easy, the precursor alone first goes on depositing at 400 °C in rev-vdW-DF2. Only bare C atoms and chains become graphite, so any other fragments can jam the face, and delay that by over 100 K.", "rev-vdW-DF2": 0.0, "r²SCAN+rVV10": 0.0, "optB88-vdW": 0.0, "RPBE": 0.0}, {"member": "AlH3(N(CH3)3)", "note": "The precursor's carbon has no sink in the model's main runs, so any that stays shuts the face, and limits the growth by assumption. A lack of deposition by the precursor alone, or a window's upper end, is therefore no sign that it's stable. In the other limit, if its carbon can also become graphite with no barrier, which may be too easy, the precursor alone first goes on depositing at 400 °C in rev-vdW-DF2. Only bare C atoms and chains become graphite, so any other fragments can jam the face, and delay that by over 100 K.", "rev-vdW-DF2": 0.0, "r²SCAN+rVV10": 0.0, "optB88-vdW": 0.0, "RPBE": 0.0}, {"member": "AlI3 and then H2", "note": "The precursor's carbon has no sink in the model's main runs, so any that stays shuts the face, and limits the growth by assumption. A lack of deposition by the precursor alone, or a window's upper end, is therefore no sign that it's stable. In the other limit, if its carbon can also become graphite with no barrier, which may be too easy, the precursor alone first goes on depositing at 400 °C in rev-vdW-DF2. Only bare C atoms and chains become graphite, so any other fragments can jam the face, and delay that by over 100 K. In rev-vdW-DF2 at 350 to 400 °C a dose converts or removes nearly all of the main solid in the one layer within reach, so with a deeper reach it might go on.", "rev-vdW-DF2": 0.0, "r²SCAN+rVV10": 0.0, "optB88-vdW": 0.0, "RPBE": 0.0}], "agreement": {"margin": 25.0, "all methods but RPBE": {"on_each_member's_sign": {"agree": 0, "disagree": 0, "too_close_to_tell": 10}, "on_each_pair's_order": {"agree": 0, "disagree": 0, "too_close_to_tell": 45}}, "all methods": {"on_each_member's_sign": {"agree": 0, "disagree": 0, "too_close_to_tell": 10}, "on_each_pair's_order": {"agree": 0, "disagree": 0, "too_close_to_tell": 45}}, "r²SCAN+rVV10 against rev-vdW-DF2": {"on_each_member's_sign": {"agree": 0, "disagree": 0, "too_close_to_tell": 10}, "on_each_pair's_order": {"agree": 0, "disagree": 0, "too_close_to_tell": 45}, "mean_difference": 0.0, "mean_absolute_difference_as_percent_of_the_mean_size": null, "mean_absolute_difference_in_changes_between_members_as_percent_of_their_mean_size": null}, "optB88-vdW against rev-vdW-DF2": {"on_each_member's_sign": {"agree": 0, "disagree": 0, "too_close_to_tell": 10}, "on_each_pair's_order": {"agree": 0, "disagree": 0, "too_close_to_tell": 45}, "mean_difference": 0.0, "mean_absolute_difference_as_percent_of_the_mean_size": null, "mean_absolute_difference_in_changes_between_members_as_percent_of_their_mean_size": null}, "RPBE against rev-vdW-DF2": {"on_each_member's_sign": {"agree": 0, "disagree": 0, "too_close_to_tell": 10}, "on_each_pair's_order": {"agree": 0, "disagree": 0, "too_close_to_tell": 45}, "mean_difference": 0.0, "mean_absolute_difference_as_percent_of_the_mean_size": null, "mean_absolute_difference_in_changes_between_members_as_percent_of_their_mean_size": null}}}]}